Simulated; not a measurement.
{"material": "Pm-3m TmIn₃(111) on Fm-3m ZrO₂(111)", "family": "metals on semiconductors and insulators", "design": {"substrate": "ZrO2 Fm-3m", "film": "TmIn3", "fit": 1}, "method": "One abrupt interface between two stoichiometric slabs in vacuum, at 0 K, with the film strained to the substrate. Indices are on the axes of each space group's standard setting. Each crystal was relaxed beforehand in r²SCAN+rVV10 in VASP. The learned potential PET-MAD ranked its faces and endings, and with D3 chose the arrangement, and but for magnetic metals and some other magnets set the film's thinning and inner displacements and each slab's far face, which DFT holds as they are. r²SCAN+rVV10 in our DFT code (PAW, 480 eV, dipole correction) relaxed up to 6 Å on each side of the interface, and the same atoms of each slab alone, for up to three pairs of endings. The values are those of the pair with the highest work of separation less the cost of its two cuts, which is the potential's less what the bare slabs gain in DFT. Band edges are those of the unstrained bulk crystals in HSE06, plus any spin–orbit shift from r²SCAN in VASP, lined up by the atoms' potentials in each slab's middle, and followed to the interface along any field there.", "check_against_measurements": {"summary": "The barriers were compared with published measurements on 249 pairs, whatever face was measured and with a pair's two barriers related by its measured gap, and were 0.45 eV off for electrons and 0.53 for holes (root mean square), with the largest misses on wide gaps. Their differences between two substrates under one metal beat predicting none, though for electrons only narrowly without the gaps of over 5 eV, but those between two metals on one substrate didn't: they were 0.44 eV off against 0.38, though 70% of those measured at 0.2 eV or more had the right sign. The works were compared with those of 62 pairs, mostly from liquid drops on ceramics or glass and then raised by 28% (the median by which the solid metals' calculated surface energies exceed their liquids' measured surface tensions), and were 0.76 J/m² too high on average, most of all on nitrides, SiC and diamond, and their differences were worse than predicting none (1.04 against 0.54 J/m²). The dipole is unchecked. Where two metals' barriers were calculated to differ by 0.65 eV or more, the measured difference was typically a third of that, so a ranking of metals is the calculation's, and may not hold in real contacts. The 25 electron barriers that were calculated at 0.6 eV or less, with 1.5 eV or more for holes, were 0.5 eV too low on average. About a fifth of the library was added after this comparison: most of its magnets, ordered alloys and semimetals, every crystal of over 24 atoms, and those with Pr, Nd or a noble gas. Eleven electron barriers with those metals, seven of them Cr's, were then 0.77 eV off, or 0.43 without Cr on BN, which was 2.2 eV too low. Three more were stopped unfinished.", "properties": {"electron barrier": {"bar": "missed, with an error in a change of substrate of 0.63 eV, against a bar of 0.40 and 1.31 for predicting no change", "least_change_taken_as_resolved": "0.65 eV"}, "hole barrier": {"bar": "missed, with an error in a change of substrate of 0.80 eV, against a bar of 0.40 and 1.71 for predicting no change", "least_change_taken_as_resolved": "0.8 eV"}}, "failed": {"a barrier's change between two metals on one substrate": "an error of 0.44 eV, against a bar of 0.40 and 0.38 for predicting no change", "work of separation": "an error in a change of 1.04 J/m², against a bar of 0.45 and 0.54 for predicting no change"}}, "known_limit": "Against measurements of liquid metals on crystals with a gap, this method's works of separation did worse than predicting no change. They are those of ideal, clean faces, and can be many times the measured ones, above all on diamond, SiC and nitrides. Where our DFT code holds a lanthanide's 4f shell in the core, it uses pslibrary's PAW files with an added f projector. That projector was set by agreement with VASP, so a repeat in VASP isn't wholly independent. Our DFT code often warns that a k-mesh, which is shifted off Γ, lacks the crystal's symmetry. For 107 bulk crystals with that warning, the HSE06 gaps were within 0.1 eV of VASP's. Its effect on the slabs is untested.", "warnings": ["The 4f electrons of Tm are held in the core, as for a trivalent atom, by pslibrary's PAW files with an added f projector that was set by agreement with VASP.", "Nothing tests how far the two crystals would react in time, or whether this interface could be grown. Other faces, endings or oxygen contents can give very different values."], "substrate": {"formula": "ZrO2", "space_group": "Fm-3m", "lattice_lengths_A": [5.081, 5.081, 5.081], "face": "(111)", "cells_in_the_ending": 1, "outer_planes_before_relaxing": "O, Zr at 0.7 Å, O at 1.5 Å, O at 2.9 Å", "on_the_relaxed_bare_face": "each element's outermost atom lies at a depth of 0.0 Å for O and 0.8 Å for Zr", "hse06_gap_eV": 5.0, "r2scan_rvv10_gap_without_spin_orbit_coupling_eV": 3.89, "spin_orbit_coupling_included": true, "bare_ionisation_energy_eV": 7.88, "bare_electron_affinity_eV": 2.89}, "film": {"formula": "TmIn3", "space_group": "Pm-3m", "lattice_lengths_A": [4.554, 4.554, 4.554], "face": "(111)", "cells_in_the_ending": 1, "outer_planes_before_relaxing": "TmIn₃, TmIn₃ at 2.6 Å", "on_the_relaxed_bare_face": "each element's outermost atom lies at a depth of 0.0 Å for In and 0.4 Å for Tm", "note": "The lattice lengths are the unstrained crystal's, and the bare levels the strained film's.", "bare_work_function_eV": 4.17}, "fit": "1 cell of TmIn₃(111) on 3 of ZrO₂(111), with [1-10] along [1-21], in 33.5 Å² and 83 atoms; the film is strained by −3.4% and −3.4% in the plane and +2.3% along its normal", "values": {"electron_barrier_eV": 1.3, "hole_barrier_eV": 3.69, "work_of_separation_J_per_m2": 1.05, "shortest_distance_across_A": 2.12, "interface_dipole_eV": -0.02}, "standard_errors": {}, "definitions": {"electron_barrier_eV": "The substrate's conduction edge less the Fermi level.", "hole_barrier_eV": "The Fermi level less the substrate's valence edge.", "work_of_separation_J_per_m2": "The energy to part the interface into two relaxed slabs, with the film still strained.", "shortest_distance_across_A": "The shortest distance between an atom of the substrate and one of the film.", "interface_dipole_eV": "How far joining raises the film's levels against the substrate's, from where a common vacuum level puts them."}, "search": ["the learned potential PET-MAD, with D3's dispersion, relaxed 32 placings, and has a work of separation of 1.18 J/m² for this one", "ZrO₂ ends, before relaxing and in one cell of its face, in O, Zr at 0.7 Å, O at 1.5 Å, O at 2.9 Å", "TmIn₃ ends, before relaxing and in one cell of its face, in TmIn₃, TmIn₃ at 2.6 Å", "the potential has no spin, and was given Y in place of Tm"], "other_endings": [], "bonding": "shortest distance across 2.12 Å (Tm–O, the film's atom first); contacts within 1.17 times their covalent radii and 0.7 Å of both atoms' shortest: Tm–O 3.0 per nm² at 2.12 Å, In–Zr 8.9 per nm² at 3.49–3.52 Å", "structure": {"cell_A": [[0.0, 6.223, 0.0], [-5.389, -3.111, 0.0], [0.0, 0.0, 46.08]], "symbols": "O Zr O O Zr O O Zr O O Zr O O Zr O O Zr O O Zr O O Zr O O Zr O O Zr O O Zr O O Zr O O Zr O O Zr O O Zr O O Zr O O Zr O O Zr O O Zr O O Zr O O Zr O Tm In In In Tm In In In Tm In In In Tm In In In Tm In In In", "substrate_atoms": 63, "positions_from_the_learned_potential_A": [[-3.59, 2.07, 6.58], [-3.59, -0.01, 7.37], [-1.79, 1.04, 8.11], [-3.59, -0.0, 9.52], [-1.8, 1.03, 10.26], [-3.59, 2.07, 10.99], [-1.8, 1.04, 12.46], [-3.59, 2.07, 13.2], [-3.59, 0.0, 13.93], [-3.59, 2.07, 15.4], [-3.59, -0.0, 16.13], [-1.8, 1.04, 16.86], [-3.59, -0.0, 18.33], [-1.8, 1.04, 19.06], [-3.59, 2.07, 19.8], [-1.8, 1.04, 21.28], [-3.59, 2.07, 21.96], [-3.54, -0.02, 22.75], [-3.68, 2.04, 24.19], [-3.53, -0.03, 24.86], [-1.8, 1.05, 25.59], [-5.39, -1.04, 6.58], [-0.0, 6.21, 7.37], [-3.59, 4.15, 8.11], [-5.39, 3.11, 9.52], [-3.6, -2.08, 10.26], [-5.39, -1.04, 10.99], [-3.59, -2.07, 12.46], [-5.39, -1.04, 13.2], [-0.0, 0.0, 13.93], [-5.39, -1.04, 15.4], [-0.0, 0.0, 16.13], [-3.59, -2.07, 16.86], [-0.0, 0.0, 18.33], [-3.59, -2.07, 19.06], [-5.39, -1.04, 19.8], [-3.59, -2.07, 21.28], [-0.0, 2.07, 21.95], [-0.0, 0.05, 22.74], [-5.38, -0.96, 24.17], [-0.0, 0.1, 24.85], [-3.59, -2.07, 25.63], [-1.79, 5.19, 6.58], [-1.8, 3.1, 7.37], [-5.39, 1.04, 8.11], [-1.8, 3.11, 9.52], [-0.0, 4.15, 10.26], [-1.8, 5.18, 10.99], [-0.0, 4.15, 12.46], [-1.8, 5.19, 13.2], [-1.8, 3.11, 13.93], [-1.8, 5.19, 15.4], [-1.8, 3.11, 16.13], [-0.0, 4.15, 16.86], [-1.8, 3.11, 18.33], [0.0, 4.15, 19.06], [-1.8, 5.19, 19.8], [-0.0, 4.15, 21.32], [-1.8, -1.04, 21.96], [-1.84, 3.09, 22.76], [-1.72, 5.15, 24.19], [-1.86, 3.08, 24.86], [-0.01, 4.09, 25.93], [-3.59, 4.1, 39.24], [-0.9, 5.66, 39.5], [-0.9, 2.53, 39.49], [-3.59, 0.99, 39.5], [-0.0, 4.1, 36.56], [-2.69, 2.53, 36.66], [-2.69, -0.55, 36.66], [-0.03, 0.99, 36.66], [-1.8, 0.99, 33.93], [-4.5, -0.56, 33.93], [-4.5, 2.55, 33.93], [-1.8, 4.1, 33.93], [-3.6, 4.1, 31.34], [-0.9, 5.65, 31.12], [-0.91, 2.55, 31.13], [-3.61, 0.99, 31.13], [-0.01, 4.1, 28.09], [-2.69, 2.55, 28.49], [-2.72, -0.56, 28.5], [-0.01, 0.97, 28.5]], "relaxed_positions_A": [[-3.59, 2.07, 6.58], [-3.59, -0.01, 7.37], [-1.79, 1.04, 8.11], [-3.59, -0.0, 9.52], [-1.8, 1.03, 10.26], [-3.59, 2.07, 10.99], [-1.8, 1.04, 12.46], [-3.59, 2.07, 13.2], [-3.59, 0.0, 13.93], [-3.59, 2.07, 15.4], [-3.59, 0.0, 16.13], [-1.8, 1.04, 16.86], [-3.59, 0.0, 18.33], [-1.8, 1.04, 19.06], [-3.59, 2.07, 19.8], [-1.8, 1.04, 21.25], [-3.59, 2.07, 22.01], [-3.52, -0.03, 22.76], [-3.73, 2.03, 24.19], [-3.55, -0.02, 24.92], [-1.81, 1.05, 25.49], [-5.39, -1.04, 6.58], [-0.0, 6.21, 7.37], [-3.59, 4.15, 8.11], [-5.39, 3.11, 9.52], [-3.6, -2.08, 10.26], [-5.39, -1.04, 10.99], [-3.59, -2.07, 12.46], [-5.39, -1.04, 13.2], [0.0, 0.0, 13.93], [-5.39, -1.04, 15.4], [0.0, 0.0, 16.13], [-3.59, -2.07, 16.86], [0.0, 0.0, 18.33], [-3.59, -2.07, 19.06], [-5.39, -1.04, 19.8], [-3.59, -2.07, 21.26], [-0.0, 2.07, 21.99], [-0.0, 0.06, 22.71], [-5.38, -0.96, 24.14], [0.0, 0.12, 24.86], [-3.58, -2.06, 25.53], [-1.79, 5.19, 6.58], [-1.8, 3.1, 7.37], [-5.39, 1.04, 8.11], [-1.8, 3.11, 9.52], [-0.0, 4.15, 10.26], [-1.8, 5.18, 10.99], [0.0, 4.15, 12.46], [-1.8, 5.19, 13.2], [-1.8, 3.11, 13.93], [-1.8, 5.19, 15.4], [-1.8, 3.11, 16.13], [0.0, 4.15, 16.86], [-1.8, 3.11, 18.33], [0.0, 4.15, 19.06], [-1.8, 5.19, 19.8], [-0.0, 4.14, 21.31], [-1.8, -1.04, 22.01], [-1.86, 3.08, 22.76], [-1.66, 5.13, 24.18], [-1.83, 3.1, 24.93], [-0.0, 4.01, 25.94], [-3.6, 4.08, 38.99], [-0.91, 5.64, 39.25], [-0.91, 2.52, 39.24], [-3.6, 0.97, 39.26], [-0.01, 4.08, 36.31], [-2.7, 2.51, 36.41], [-2.7, -0.57, 36.42], [-0.04, 0.97, 36.41], [-1.81, 0.97, 33.68], [-4.51, -0.58, 33.68], [-4.51, 2.53, 33.68], [-1.81, 4.09, 33.68], [-3.6, 4.09, 31.13], [-0.89, 5.65, 30.92], [-0.91, 2.53, 30.93], [-3.6, 0.98, 30.92], [-0.01, 4.06, 28.05], [-2.67, 2.53, 28.26], [-2.74, -0.6, 28.29], [-0.01, 0.93, 28.27]], "largest_force_eV_per_A": 0.051}, "run_times": ["structure search with the learned potential PET-MAD and D3 (83 atoms): 177 s on 16 vCPUs (AMD EPYC).", "r²SCAN+rVV10 potentials and edges of a bulk crystal in our DFT code (3 atoms): 3 s on 16 vCPUs (AMD EPYC).", "HSE06 band edges of a bulk crystal in our DFT code (3 atoms): 7 s on 16 vCPUs (Intel Xeon).", "r²SCAN+rVV10 relaxation of a slab in our DFT code, 3 runs (20 to 83 atoms): 46 to 320 s each on 16 vCPUs (AMD EPYC).", "r²SCAN+rVV10 single point of a slab in our DFT code, 3 runs (20 to 83 atoms): 30 to 113 s each on 16 vCPUs (AMD EPYC)."]}